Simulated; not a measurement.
{"series": "Selective deposition: MoOCl₄ [tetrachlorooxomolybdenum] on a layer of AcOH [acetic acid] on each surface", "what_changes": "the surface", "about": "These values are gathered from the members' own records, and the series may have further members that aren't given here. A pair of members is compared in the methods that have both. The methods disagree on it if two put it in opposite orders, each by more than any stated margin, and it's otherwise too close to tell if one is within that margin. Signs are counted likewise. A percentage is null where the mean size is within the margin. Agreement between methods doesn't show that they're right.", "quantities": [{"quantity": "the whole precursor's adsorption energy on the full layer, in eV", "methods_and_checks": ["Plane-wave PAW DFT on slabs in the DFT code. Learned potentials proposed the structures, r²SCAN+rVV10 converged them, and any other method is a single point on those. Energies have no zero-point terms. Each member has the fastest of its searched reactions, by transition-state theory at 250 °C and 10 Pa, so the sort can change along the series. A product can fall back until its by-product leaves, or until a further step uses it up, which is assumed to take a second. An H atom that splits off an arriving molecule on a metal is assumed not to return. The layer is one packing in a small periodic cell, on an ideal slab, and a missing molecule repeats in every cell. A real layer has a range of gaps, and boundaries and dirt, and can spread aside to make room. A co-reactant can also change it, as by hydrolysing a silane's remaining ligands. So these numbers don't say whether a real film grows. No barrier in a layer has been checked against a measurement. Forty cases on layers were searched again, from another seed and with twice the effort. In r²SCAN+rVV10, 76 bound states moved by 0.06 eV on average (5% of the binding), and three were lower by 0.2 to 0.9 eV. 126 reactions' tops moved by 0.15 eV (13% of their mean distance from the gas's level): 12 were lower by 0.2 to 1.3 eV, and 14 higher by 0.2 to 1.0. So the fastest rate at 250 °C moved over a hundredfold on 17 of 75 faces. Both searches share their potentials and their rules for sites, and can miss the same path. These are calculated steps on ideal slabs, and no forecast of whether or where a film grows, even where the methods agree. A rule that we built on such steps called 22 of 50 published cases of selective deposition rightly (44%), where always saying “no selectivity” gets 25."], "members": [{"member": "amorphous SiO₂ with 4.1 OH per nm²", "r²SCAN+rVV10": -1.01, "rev-vdW-DF2": -0.85, "optB88-vdW": -1.11, "HSE06-D3(BJ)": -1.04}, {"member": "bare Mo(110)", "r²SCAN+rVV10": -2.14, "rev-vdW-DF2": -1.6, "optB88-vdW": -1.81}, {"member": "bare TiN(100)", "note": "It's held by a transfer of charge, with no bond, and so this depends on its coverage.", "r²SCAN+rVV10": -2.25, "rev-vdW-DF2": -1.72, "optB88-vdW": -1.98}]}, {"quantity": "the energy of the fastest reaction's top on the full layer, from the reactants, in eV", "methods_and_checks": ["Plane-wave PAW DFT on slabs in the DFT code. Learned potentials proposed the structures, r²SCAN+rVV10 converged them, and any other method is a single point on those. Energies have no zero-point terms. Each member has the fastest of its searched reactions, by transition-state theory at 250 °C and 10 Pa, so the sort can change along the series. A product can fall back until its by-product leaves, or until a further step uses it up, which is assumed to take a second. An H atom that splits off an arriving molecule on a metal is assumed not to return. The layer is one packing in a small periodic cell, on an ideal slab, and a missing molecule repeats in every cell. A real layer has a range of gaps, and boundaries and dirt, and can spread aside to make room. A co-reactant can also change it, as by hydrolysing a silane's remaining ligands. So these numbers don't say whether a real film grows. No barrier in a layer has been checked against a measurement. Forty cases on layers were searched again, from another seed and with twice the effort. In r²SCAN+rVV10, 76 bound states moved by 0.06 eV on average (5% of the binding), and three were lower by 0.2 to 0.9 eV. 126 reactions' tops moved by 0.15 eV (13% of their mean distance from the gas's level): 12 were lower by 0.2 to 1.3 eV, and 14 higher by 0.2 to 1.0. So the fastest rate at 250 °C moved over a hundredfold on 17 of 75 faces. Both searches share their potentials and their rules for sites, and can miss the same path. These are calculated steps on ideal slabs, and no forecast of whether or where a film grows, even where the methods agree. A rule that we built on such steps called 22 of 50 published cases of selective deposition rightly (44%), where always saying “no selectivity” gets 25."], "members": [{"member": "amorphous SiO₂ with 4.1 OH per nm²", "note": "[C₂H₃O₂]* + MoOCl₄ → Cl* + [C₂H₃O₂]MoOCl₃, where the inhibitor's group is in square brackets.", "r²SCAN+rVV10": 0.74, "rev-vdW-DF2": 0.86, "optB88-vdW": 0.57, "HSE06-D3(BJ)": 0.88}, {"member": "bare Mo(110)", "note": "MoOCl₄ → its products* (Mo–Cl parted). It's taken to have no barrier, which DFT didn't test."}, {"member": "bare TiN(100)", "note": "[C₂H₃O₂]* + MoOCl₄ → Cl* + [C₂H₃O₂]MoOCl₃*, where the inhibitor's group is in square brackets.", "r²SCAN+rVV10": -0.05, "rev-vdW-DF2": 0.6, "optB88-vdW": 0.22}]}, {"quantity": "the whole precursor's adsorption energy on the layer with one molecule missing, in eV", "methods_and_checks": ["Plane-wave PAW DFT on slabs in the DFT code. Learned potentials proposed the structures, r²SCAN+rVV10 converged them, and any other method is a single point on those. Energies have no zero-point terms. Each member has the fastest of its searched reactions, by transition-state theory at 250 °C and 10 Pa, so the sort can change along the series. A product can fall back until its by-product leaves, or until a further step uses it up, which is assumed to take a second. An H atom that splits off an arriving molecule on a metal is assumed not to return. The layer is one packing in a small periodic cell, on an ideal slab, and a missing molecule repeats in every cell. A real layer has a range of gaps, and boundaries and dirt, and can spread aside to make room. A co-reactant can also change it, as by hydrolysing a silane's remaining ligands. So these numbers don't say whether a real film grows. No barrier in a layer has been checked against a measurement. Forty cases on layers were searched again, from another seed and with twice the effort. In r²SCAN+rVV10, 76 bound states moved by 0.06 eV on average (5% of the binding), and three were lower by 0.2 to 0.9 eV. 126 reactions' tops moved by 0.15 eV (13% of their mean distance from the gas's level): 12 were lower by 0.2 to 1.3 eV, and 14 higher by 0.2 to 1.0. So the fastest rate at 250 °C moved over a hundredfold on 17 of 75 faces. Both searches share their potentials and their rules for sites, and can miss the same path. These are calculated steps on ideal slabs, and no forecast of whether or where a film grows, even where the methods agree. A rule that we built on such steps called 22 of 50 published cases of selective deposition rightly (44%), where always saying “no selectivity” gets 25."], "members": [{"member": "amorphous SiO₂ with 4.1 OH per nm²", "r²SCAN+rVV10": -0.97, "rev-vdW-DF2": -0.8, "optB88-vdW": -1.01, "HSE06-D3(BJ)": -0.98}, {"member": "bare Mo(110)", "r²SCAN+rVV10": -3.86, "rev-vdW-DF2": -3.05, "optB88-vdW": -3.2}, {"member": "bare TiN(100)", "r²SCAN+rVV10": -4.09, "rev-vdW-DF2": -3.1, "optB88-vdW": -3.54}]}, {"quantity": "the energy of the fastest reaction's top on the layer with one molecule missing, from the reactants, in eV", "methods_and_checks": ["Plane-wave PAW DFT on slabs in the DFT code. Learned potentials proposed the structures, r²SCAN+rVV10 converged them, and any other method is a single point on those. Energies have no zero-point terms. Each member has the fastest of its searched reactions, by transition-state theory at 250 °C and 10 Pa, so the sort can change along the series. A product can fall back until its by-product leaves, or until a further step uses it up, which is assumed to take a second. An H atom that splits off an arriving molecule on a metal is assumed not to return. The layer is one packing in a small periodic cell, on an ideal slab, and a missing molecule repeats in every cell. A real layer has a range of gaps, and boundaries and dirt, and can spread aside to make room. A co-reactant can also change it, as by hydrolysing a silane's remaining ligands. So these numbers don't say whether a real film grows. No barrier in a layer has been checked against a measurement. Forty cases on layers were searched again, from another seed and with twice the effort. In r²SCAN+rVV10, 76 bound states moved by 0.06 eV on average (5% of the binding), and three were lower by 0.2 to 0.9 eV. 126 reactions' tops moved by 0.15 eV (13% of their mean distance from the gas's level): 12 were lower by 0.2 to 1.3 eV, and 14 higher by 0.2 to 1.0. So the fastest rate at 250 °C moved over a hundredfold on 17 of 75 faces. Both searches share their potentials and their rules for sites, and can miss the same path. These are calculated steps on ideal slabs, and no forecast of whether or where a film grows, even where the methods agree. A rule that we built on such steps called 22 of 50 published cases of selective deposition rightly (44%), where always saying “no selectivity” gets 25."], "members": [{"member": "amorphous SiO₂ with 4.1 OH per nm²", "note": "O–H* + MoOCl₄ → O–MoOCl₃* + HCl.", "r²SCAN+rVV10": 0.2, "rev-vdW-DF2": 0.3, "optB88-vdW": 0.06, "HSE06-D3(BJ)": 0.16}, {"member": "bare Mo(110)", "note": "MoOCl₄ → its products* (Mo–Cl parted). It's taken to have no barrier, which DFT didn't test."}, {"member": "bare TiN(100)", "note": "The products of scission of its Mo–Cl bond didn't keep their bonds as DFT relaxed them. The products of an attack at the O that anchors the inhibitor, with a ligand going to the face's Ti didn't keep their bonds as DFT relaxed them."}]}]}